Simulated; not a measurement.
{"formula": "ScNiC", "space_group": "P4_2/mmc", "property": "orbital make-up of the electronic states", "method": {"name": "r²SCAN, with Löwdin's projections of the states", "program": "our DFT code", "known_error": "In our tests on 61 crystals, our DFT code and VASP agreed within 0.05 eV on a centre and 1 point on a share nine times in ten, but another choice of orbitals often changes a share by 10 to 60% of itself, and typically moves a centre by 0.1 eV, or by 0.3 for an early metal's d and 0.7 for a metal's p."}, "notes": ["Our DFT code projects the states on free atoms' orbitals, made orthogonal by Löwdin's method, and our own script averages over energy, so counts and shares are approximate.", "A shell's centre is the mean energy of the middle 80% of its filled states, over all its element's atoms, and its marks are the means around their 10% and 90% points. Its count includes its share of the bonds, so a formally empty shell has one too.", "Energies are from the Fermi level, and states are counted down to −12 eV, or −17 for Sc 3d and C 2p. A shell may have gaps between its marks, so its centre is a mean and needn't be a level. Weight in a distant band can pull a mark far out, and the centre too.", "Densities of states are of both spins, and are converged to about 5%, except beside narrow peaks and in dips. Those at the Fermi level are averaged over about 0.1 eV, so beside a steep edge they take in its tail.", "The rest of the states lies in shells that aren't named, such as most elements' outer s, or in no orbital, as between the atoms. Most metals' empty p shells aren't projected on, so their neighbours' counts and shares take in part of that weight.", "The d shell of Sc is wide enough to take in part of the neighbours' states, so its weight in the filled states and at the Fermi level can be too high."], "values": {"filled_shells": {"Sc 3d": {"electrons_per_atom": 1.8, "centre_eV": -2.72, "lower_mark_eV": null, "upper_mark_eV": -0.6}, "Ni 3d": {"electrons_per_atom": 8.6, "centre_eV": -2.49, "lower_mark_eV": -4.7, "upper_mark_eV": -1.1}, "C 2p": {"electrons_per_atom": 3.6, "centre_eV": -3.75, "lower_mark_eV": -5.6, "upper_mark_eV": -1.2}}, "states_at_the_fermi_level_per_eV_per_atom": 0.4, "mean_states_per_eV_per_atom_in_ranges_from_the_fermi_level": {"−1.5 to 0 eV": 0.59, "−0.3 to 0 eV": 0.35, "0 to 0.3 eV": 0.45, "0 to 1.5 eV": 0.54}, "shares_at_the_fermi_level_percent": {"Ni 3d": 46, "Sc 3d": 26, "C 2p": 23, "the rest": 4}, "states_at_the_fermi_level_per_eV_per_atom_of_its_element": {"Sc 3d": 0.32, "Ni 3d": 0.56, "C 2p": 0.28}}, "structure": {"cell": {"a": 3.534, "c": 6.234}, "sites": [["Sc", "2e", 0, 0, 0.25], ["Ni", "2b", 0.5, 0.5, 0], ["C", "2c", 0, 0.5, 0]], "relaxed_in": "r²SCAN", "starting_structure": "a guess, made by putting other elements into a structure that a learned potential had relaxed, and scaling its cell"}, "ground_state": {"method": "r²SCAN", "program": "our DFT code", "energy_above_hull_meV_per_atom": 37, "magnetic_order": "none"}, "notes_on_the_results": {"notes": ["Part of Sc 3d lies far down, among the s bands, which pull its lower mark down to −7.7 eV, so that isn't given as a value.", "Within 1.5 eV of the Fermi level the density of states, per eV and atom and averaged over about 0.1 eV, is highest (0.87) at −1.40 eV. Within 1.5 eV of the Fermi level it is lowest (0.33) at −0.15 eV."]}, "run_times": {"this_property": ["Our DFT code, r²SCAN single point with density of states (6 atoms, 600 k-points, 3,971-point k-mesh for the density of states): 31 s on 4 vCPUs (Intel Xeon)."]}}